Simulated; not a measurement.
{"material": "R3m GeTe(11-20) on I4/mmm Ba₂SnO₄(001)", "family": "junctions of semiconductors and insulators", "design": {"substrate": "Ba2SnO4", "film": "GeTe", "fit": 1}, "method": "One abrupt interface between two stoichiometric slabs in vacuum, at 0 K, with the film strained to the substrate. Indices are on the axes of each space group's standard setting. Each crystal was relaxed beforehand in r²SCAN+rVV10 in VASP. The learned potential PET-MAD ranked its faces and endings, and with D3 chose the arrangement, and but for magnetic metals and some other magnets set the film's thinning and inner displacements and each slab's far face, which DFT holds as they are. r²SCAN+rVV10 in our DFT code (PAW, 480 eV, dipole correction) relaxed up to 6 Å on each side of the interface, and the same atoms of each slab alone, for up to three pairs of endings. The values are those of the pair with the highest work of separation less the cost of its two cuts, which is the potential's. Band edges are those of the unstrained bulk crystals in HSE06, plus any spin–orbit shift, lined up by the atoms' potentials in each slab's middle, and followed to the interface along any field there. The spin–orbit shifts of GeTe are HSE06's own, on that build. They're how far the whole zone's edges move, against the mean potential, when the coupling is turned on. The spin–orbit shifts of Ba₂SnO₄ are from r²SCAN in VASP.", "check_against_measurements": {"summary": "The valence offsets were compared with published measurements on 103 pairs, whatever face was measured, and the conduction offsets on 40, many of them derived from measured gaps. They were 0.91 and 0.93 eV off (root mean square). Half of the valence offsets were within 0.38 eV, but 19 missed by over 1 eV, and the worst by 3.9 eV. Sorted afterwards, those with a face that is said to be made neutral by a partly filled plane, or with a warning of a field, did no better than predicting no change, and those with a gap of over 6 eV were about 1.2 eV off. The work and the dipole are unchecked. About a fifth of the library was added after this comparison: most of its magnets, ordered alloys and semimetals, every crystal of over 24 atoms, and those with Pr, Nd or a noble gas.", "properties": {"valence offset": {"bar": "missed, with a mean error in a change of 0.92 eV, against a bar of 0.35 and 1.76 for predicting no change", "least_change_taken_as_resolved": "0.95 eV"}, "conduction offset": {"bar": "missed, with a mean error in a change of 0.70 eV, against a bar of 0.35 and 1.42 for predicting no change", "least_change_taken_as_resolved": "0.95 eV"}}}, "known_limit": "Our DFT code often warns that a k-mesh, which is shifted off Γ, lacks the crystal's symmetry. For 107 bulk crystals with that warning, the HSE06 gaps were within 0.1 eV of VASP's. Its effect on the slabs is untested.", "warnings": ["Nothing tests how far the two crystals would react in time, or whether this interface could be grown. Other faces, endings or oxygen contents can give very different values."], "caution": "Some of these results are doubtful; see the notes after them.", "substrate": {"formula": "Ba2SnO4", "space_group": "I4/mmm", "lattice_lengths_A": [4.144, 4.144, 13.277], "face": "(001)", "cells_in_the_ending": 1, "outer_planes_before_relaxing": "BaO, SnO₂ at 2.1 Å", "on_the_relaxed_bare_face": "each element's outermost atom lies at a depth of 0.0 Å for O, 0.1 Å for Ba and 2.0 Å for Sn", "hse06_gap_eV": 4.42, "r2scan_rvv10_gap_without_spin_orbit_coupling_eV": 3.47, "spin_orbit_coupling_included": true, "bare_ionisation_energy_eV": 4.85, "bare_electron_affinity_eV": 0.44}, "film": {"formula": "GeTe", "space_group": "R3m", "lattice_lengths_A": [4.177, 4.177, 10.751], "face": "(11-20)", "cells_in_the_ending": 1, "outer_planes_before_relaxing": "GeTe, GeTe at 2.1 Å", "on_the_relaxed_bare_face": "each element's outermost atom lies at a depth of 0.0 Å for Te and 0.2 Å for Ge", "note": "The lattice lengths are the unstrained crystal's, and the bare levels the strained film's.", "hse06_gap_eV": 0.6, "r2scan_rvv10_gap_without_spin_orbit_coupling_eV": 0.55, "spin_orbit_coupling_included": true, "bare_ionisation_energy_eV": 4.71, "bare_electron_affinity_eV": 4.11}, "fit": "2 cells of GeTe(11-20) on 3 of Ba₂SnO₄(001), with [1-10-1] along [010], in 51.5 Å² and 107 atoms; the film is strained by +4.2% and −4.7% in the plane and +1.0% along its normal", "values": {"valence_offset_eV": 2.99, "conduction_offset_eV": -0.83, "work_of_separation_J_per_m2": 0.59, "shortest_distance_across_A": 1.86, "interface_dipole_eV": 2.84, "alignment": "straddling (type I), with the lower conduction edge in GeTe and the higher valence edge in GeTe"}, "standard_errors": {}, "definitions": {"valence_offset_eV": "The film's valence edge less the substrate's.", "conduction_offset_eV": "The film's conduction edge less the substrate's.", "work_of_separation_J_per_m2": "The energy to part the interface into two relaxed slabs, with the film still strained.", "shortest_distance_across_A": "The shortest distance between an atom of the substrate and one of the film.", "interface_dipole_eV": "How far joining raises the film's levels against the substrate's, from where a common vacuum level puts them."}, "search": ["the learned potential PET-MAD, with D3's dispersion, relaxed 32 placings, and has a work of separation of 0.67 J/m² for this one", "Ba₂SnO₄ ends, before relaxing and in one cell of its face, in BaO, SnO₂ at 2.1 Å", "GeTe ends, before relaxing and in one cell of its face, in GeTe, GeTe at 2.1 Å"], "other_endings": [], "bonding": "shortest distance across 1.86 Å (Ge–O, the film's atom first); contacts within 1.17 times their covalent radii and 0.7 Å of both atoms' shortest: Ge–O 1.9 per nm² at 1.86 Å, Te–Ba 5.8 per nm² at 3.54–3.82 Å, Ge–Ba 3.9 per nm² at 3.73–3.84 Å", "structure": {"cell_A": [[4.144, 0.0, 0.0], [0.0, 12.431, 0.0], [0.0, 0.0, 56.0]], "symbols": "O Ba Sn O O Ba O O Ba Sn O O Ba O O Ba Sn O O Ba O O Ba Sn O O Ba O O Ba Sn O O Ba O O Ba Sn O O Ba O O Ba Sn O O Ba O O Ba Sn O O Ba O O Ba Sn O O Ba O Ge Te Ge Te Ge Te Ge Te Ge Te Ge Te Ge Te Ge Te Ge Te Ge Te Ge Te Ge Te Ge Te Ge Te Ge Te Ge Te Ge Te Ge Te Ge Te Ge Te Ge Te Ge Te", "substrate_atoms": 63, "positions_from_the_learned_potential_A": [[4.14, 0.0, 7.21], [2.07, 2.07, 7.31], [4.14, 0.0, 9.25], [2.07, 0.0, 9.25], [4.14, 2.07, 9.25], [2.07, 2.07, 11.2], [4.14, 0.0, 11.32], [2.07, 2.07, 13.82], [0.0, 0.0, 13.94], [2.07, 2.07, 15.89], [0.0, 2.07, 15.89], [2.07, 0.0, 15.89], [4.14, 4.14, 17.83], [2.07, 2.07, 17.96], [0.0, 12.28, 20.44], [2.07, 2.06, 20.54], [0.01, 0.0, 22.48], [2.08, 12.41, 22.48], [0.0, 2.07, 22.31], [2.08, 2.09, 24.49], [0.01, 4.03, 24.47], [4.14, 4.15, 7.21], [2.07, 6.22, 7.31], [4.14, 4.14, 9.25], [2.07, 4.14, 9.25], [4.14, 6.22, 9.25], [2.07, 6.22, 11.2], [4.14, 4.15, 11.32], [2.07, 6.22, 13.82], [0.0, 4.14, 13.94], [2.07, 6.22, 15.89], [0.0, 6.22, 15.89], [2.07, 4.14, 15.89], [4.14, 8.29, 17.83], [2.07, 6.22, 17.96], [0.0, 4.27, 20.43], [2.07, 6.24, 20.59], [0.0, 4.13, 22.46], [2.07, 4.15, 22.46], [4.14, 6.25, 22.66], [2.05, 5.98, 24.55], [0.02, 8.25, 24.91], [4.14, 8.29, 7.21], [2.07, 10.36, 7.31], [4.14, 8.29, 9.25], [2.07, 8.29, 9.25], [4.14, 10.36, 9.25], [2.07, 10.36, 11.2], [4.14, 8.29, 11.32], [2.07, 10.36, 13.82], [0.0, 8.29, 13.94], [2.07, 10.36, 15.89], [0.0, 10.36, 15.89], [2.07, 8.29, 15.89], [4.14, 12.43, 17.83], [2.07, 10.36, 17.96], [0.0, 8.31, 20.55], [2.07, 10.33, 20.6], [0.0, 8.29, 22.61], [2.07, 8.29, 22.79], [0.0, 10.32, 22.73], [2.07, 10.62, 24.6], [0.01, 0.13, 24.49], [4.05, 8.65, 48.58], [4.06, 12.11, 48.79], [2.03, 11.87, 46.89], [1.96, 8.96, 46.73], [0.01, 8.58, 44.31], [4.1, 12.08, 44.38], [2.2, 11.82, 42.32], [2.0, 8.94, 42.32], [0.13, 8.72, 40.21], [4.07, 12.05, 40.22], [2.2, 11.82, 38.1], [2.0, 8.94, 38.11], [0.13, 8.72, 36.0], [4.07, 12.05, 36.0], [2.2, 11.82, 33.89], [2.0, 8.94, 33.89], [4.14, 8.63, 31.55], [4.11, 12.04, 31.87], [2.08, 11.65, 29.55], [2.0, 8.84, 29.54], [4.08, 8.38, 26.73], [4.08, 11.96, 27.64], [4.05, 2.43, 48.58], [4.06, 5.9, 48.79], [2.03, 5.65, 46.89], [1.96, 2.75, 46.73], [0.01, 2.36, 44.31], [4.1, 5.86, 44.38], [2.2, 5.61, 42.32], [2.0, 2.73, 42.32], [0.13, 2.5, 40.21], [4.07, 5.84, 40.22], [2.2, 5.61, 38.1], [2.0, 2.73, 38.11], [0.13, 2.5, 36.0], [4.07, 5.84, 36.0], [2.2, 5.61, 33.89], [2.0, 2.73, 33.89], [0.02, 2.35, 31.91], [4.07, 5.84, 31.74], [2.1, 5.72, 29.49], [1.98, 2.72, 29.51], [4.07, 2.28, 27.72], [4.07, 5.74, 27.51]], "relaxed_positions_A": [[4.14, 0.0, 7.21], [2.07, 2.07, 7.31], [4.14, 0.0, 9.25], [2.07, 0.0, 9.25], [4.14, 2.07, 9.25], [2.07, 2.07, 11.2], [4.14, 0.0, 11.32], [2.07, 2.07, 13.82], [0.0, 0.0, 13.94], [2.07, 2.07, 15.89], [0.0, 2.07, 15.89], [2.07, 0.0, 15.89], [4.14, 4.14, 17.83], [2.07, 2.07, 17.96], [0.01, 12.28, 20.43], [2.07, 2.07, 20.55], [0.01, 0.01, 22.47], [2.08, 12.41, 22.47], [0.0, 2.07, 22.3], [2.08, 2.1, 24.53], [0.01, 4.02, 24.45], [4.14, 4.15, 7.21], [2.07, 6.22, 7.31], [4.14, 4.14, 9.25], [2.07, 4.14, 9.25], [4.14, 6.22, 9.25], [2.07, 6.22, 11.2], [4.14, 4.15, 11.32], [2.07, 6.22, 13.82], [0.0, 4.14, 13.94], [2.07, 6.22, 15.89], [0.0, 6.22, 15.89], [2.07, 4.14, 15.89], [4.14, 8.29, 17.83], [2.07, 6.22, 17.96], [0.0, 4.28, 20.41], [2.07, 6.25, 20.61], [0.0, 4.13, 22.45], [2.07, 4.15, 22.45], [4.14, 6.25, 22.64], [2.05, 5.99, 24.56], [0.03, 8.26, 24.87], [4.14, 8.29, 7.21], [2.07, 10.36, 7.31], [4.14, 8.29, 9.25], [2.07, 8.29, 9.25], [4.14, 10.36, 9.25], [2.07, 10.36, 11.2], [4.14, 8.29, 11.32], [2.07, 10.36, 13.82], [0.0, 8.29, 13.94], [2.07, 10.36, 15.89], [0.0, 10.36, 15.89], [2.07, 8.29, 15.89], [4.14, 12.43, 17.83], [2.07, 10.36, 17.96], [0.01, 8.31, 20.55], [2.08, 10.33, 20.63], [0.0, 8.29, 22.63], [2.08, 8.29, 22.77], [0.0, 10.32, 22.71], [2.07, 10.64, 24.63], [0.01, 0.12, 24.46], [4.05, 8.61, 48.48], [4.06, 12.08, 48.69], [2.03, 11.83, 46.79], [1.96, 8.93, 46.63], [0.01, 8.54, 44.21], [4.1, 12.04, 44.28], [2.2, 11.79, 42.22], [2.0, 8.91, 42.22], [0.13, 8.68, 40.11], [4.07, 12.02, 40.11], [2.2, 11.79, 38.0], [2.0, 8.91, 38.01], [0.13, 8.68, 35.89], [4.07, 12.02, 35.9], [2.2, 11.79, 33.79], [2.0, 8.91, 33.79], [4.15, 8.62, 31.51], [4.09, 12.04, 31.73], [2.07, 11.63, 29.55], [1.97, 8.84, 29.44], [4.07, 8.38, 26.73], [4.04, 11.99, 27.61], [4.05, 2.4, 48.48], [4.06, 5.86, 48.69], [2.03, 5.62, 46.79], [1.96, 2.71, 46.63], [0.01, 2.33, 44.21], [4.1, 5.83, 44.28], [2.2, 5.57, 42.22], [2.0, 2.69, 42.22], [0.13, 2.47, 40.11], [4.07, 5.8, 40.11], [2.2, 5.57, 38.0], [2.0, 2.69, 38.01], [0.13, 2.47, 35.89], [4.07, 5.8, 35.9], [2.2, 5.57, 33.79], [2.0, 2.69, 33.79], [-0.01, 2.32, 31.82], [4.09, 5.85, 31.63], [2.13, 5.7, 29.5], [1.97, 2.7, 29.51], [4.05, 2.25, 27.69], [4.07, 5.78, 27.46]], "largest_force_eV_per_A": 0.033}, "notes_on_the_results": {"warnings": ["The comparison with measurements had no search of the whole zone, and took every spin–orbit shift from r²SCAN, so it doesn't test how the edges of GeTe are found here."]}, "run_times": ["structure search with the learned potential PET-MAD and D3 (107 atoms): 202 s on 16 vCPUs (AMD EPYC).", "r²SCAN+rVV10 potentials and edges of a bulk crystal in our DFT code, 2 runs (2 to 7 atoms): 5 to 11 s each on 16 vCPUs (AMD EPYC).", "HSE06 band edges of a bulk crystal in our DFT code, 2 runs (2 to 7 atoms): 8 to 11 s each on 16 vCPUs (AMD EPYC, Intel Xeon).", "r²SCAN+rVV10 relaxation of a slab in our DFT code, 3 runs (44 to 107 atoms): 53 to 646 s each on 16 vCPUs (AMD EPYC).", "r²SCAN+rVV10 single point of a slab in our DFT code, 3 runs (44 to 107 atoms): 27 to 182 s each on 16 vCPUs (AMD EPYC, Intel Xeon).", "HSE06 band edges of Ba₂SnO₄, at listed points and over the zone, in our DFT code (7 atoms): 9 s on 16 vCPUs (AMD EPYC).", "HSE06 band edges of GeTe, at listed points and over the zone, in our DFT code (2 atoms): 11 s on 16 vCPUs (AMD EPYC).", "HSE06 band edges of GeTe over the zone, without and with spin–orbit coupling, each started from r²SCAN, in our DFT code (2 atoms): 110 s on 16 vCPUs (Intel Xeon)."]}